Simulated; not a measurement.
{"material": "R-3m RbDyS₂(10-14) on F-43m YNiSb(110)", "family": "junctions of semiconductors and insulators", "design": {"substrate": "YNiSb", "film": "RbDyS2", "fit": 1}, "method": "One abrupt interface between two stoichiometric slabs in vacuum, at 0 K, with the film strained to the substrate. Indices are on the axes of each space group's standard setting. Each crystal was relaxed beforehand in r²SCAN+rVV10 in VASP. The learned potential PET-MAD ranked its faces and endings, and with D3 chose the arrangement, and but for magnetic metals and some other magnets set the film's thinning and inner displacements and each slab's far face, which DFT holds as they are. r²SCAN+rVV10 in our DFT code (PAW, 480 eV, dipole correction) relaxed up to 6 Å on each side of the interface, and the same atoms of each slab alone, for up to three pairs of endings. The values are those of the pair with the highest work of separation less the cost of its two cuts, which is the potential's less what the bare slabs gain in DFT. Band edges are those of the unstrained bulk crystals in HSE06, plus any spin–orbit shift from r²SCAN in VASP, lined up by the atoms' potentials in each slab's middle, and followed to the interface along any field there.", "check_against_measurements": {"summary": "The valence offsets were compared with published measurements on 103 pairs, whatever face was measured, and the conduction offsets on 40, many of them derived from measured gaps. They were 0.91 and 0.93 eV off (root mean square). Half of the valence offsets were within 0.38 eV, but 19 missed by over 1 eV, and the worst by 3.9 eV. Sorted afterwards, those with a face that is said to be made neutral by a partly filled plane, or with a warning of a field, did no better than predicting no change, and those with a gap of over 6 eV were about 1.2 eV off. The work and the dipole are unchecked. About a fifth of the library was added after this comparison: most of its magnets, ordered alloys and semimetals, every crystal of over 24 atoms, and those with Pr, Nd or a noble gas.", "properties": {"valence offset": {"bar": "missed, with a mean error in a change of 0.92 eV, against a bar of 0.35 and 1.76 for predicting no change", "least_change_taken_as_resolved": "0.95 eV"}, "conduction offset": {"bar": "missed, with a mean error in a change of 0.70 eV, against a bar of 0.35 and 1.42 for predicting no change", "least_change_taken_as_resolved": "0.95 eV"}}}, "known_limit": "Where our DFT code holds a lanthanide's 4f shell in the core, it uses pslibrary's PAW files with an added f projector. That projector was set by agreement with VASP, so a repeat in VASP isn't wholly independent. Our DFT code often warns that a k-mesh, which is shifted off Γ, lacks the crystal's symmetry. For 107 bulk crystals with that warning, the HSE06 gaps were within 0.1 eV of VASP's. Its effect on the slabs is untested.", "warnings": ["The 4f electrons of Dy are held in the core, as for a trivalent atom, by pslibrary's PAW files with an added f projector that was set by agreement with VASP.", "Nothing tests how far the two crystals would react in time, or whether this interface could be grown. Other faces, endings or oxygen contents can give very different values."], "caution": "Some of these results are doubtful; see the notes after them.", "substrate": {"formula": "YNiSb", "space_group": "F-43m", "lattice_lengths_A": [6.312, 6.312, 6.312], "face": "(110)", "cells_in_the_ending": 1, "outer_planes_before_relaxing": "YNiSb, YNiSb at 2.2 Å", "on_the_relaxed_bare_face": "each element's outermost atom lies at a depth of 0.0 Å for Sb, 0.1 Å for Y and 0.3 Å for Ni", "hse06_gap_eV": 0.4, "r2scan_rvv10_gap_without_spin_orbit_coupling_eV": 0.4, "spin_orbit_coupling_included": true, "bare_ionisation_energy_eV": 3.81, "bare_electron_affinity_eV": 3.41}, "film": {"formula": "RbDyS2", "space_group": "R-3m", "lattice_lengths_A": [4.041, 4.041, 22.827], "face": "(10-14)", "cells_in_the_ending": 1, "outer_planes_before_relaxing": "RbDyS, S at 0.5 Å, RbDyS at 3.1 Å", "on_the_relaxed_bare_face": "each element's outermost atom lies at a depth of 0.0 Å for Rb, 0.1 Å for S and 0.5 Å for Dy", "note": "The lattice lengths are the unstrained crystal's, and the bare levels the strained film's.", "hse06_gap_eV": 3.14, "r2scan_rvv10_gap_without_spin_orbit_coupling_eV": 2.6, "spin_orbit_coupling_included": true, "bare_ionisation_energy_eV": 5.26, "bare_electron_affinity_eV": 2.12}, "fit": "3 cells of RbDyS₂(10-14) on 4 of YNiSb(110), with [20-2-1] along [1-10], in 112.7 Å² and 204 atoms; the film is strained by +4.1% and +0.0% in the plane and −0.5% along its normal", "values": {"valence_offset_eV": -2.41, "conduction_offset_eV": 0.33, "work_of_separation_J_per_m2": 0.8, "shortest_distance_across_A": 2.27, "interface_dipole_eV": -0.96, "alignment": "straddling (type I), with the lower conduction edge in YNiSb and the higher valence edge in YNiSb"}, "standard_errors": {}, "definitions": {"valence_offset_eV": "The film's valence edge less the substrate's.", "conduction_offset_eV": "The film's conduction edge less the substrate's.", "work_of_separation_J_per_m2": "The energy to part the interface into two relaxed slabs, with the film still strained.", "shortest_distance_across_A": "The shortest distance between an atom of the substrate and one of the film.", "interface_dipole_eV": "How far joining raises the film's levels against the substrate's, from where a common vacuum level puts them."}, "search": ["the learned potential PET-MAD, with D3's dispersion, relaxed 32 placings, and has a work of separation of 0.87 J/m² for this one", "YNiSb ends, before relaxing and in one cell of its face, in YNiSb, YNiSb at 2.2 Å", "RbDyS₂ ends, before relaxing and in one cell of its face, in RbDyS, S at 0.5 Å, RbDyS at 3.1 Å", "the potential has no spin, and was given Y in place of Dy"], "other_endings": [], "bonding": "shortest distance across 2.27 Å (S–Ni, the film's atom first); contacts within 1.17 times their covalent radii and 0.7 Å of both atoms' shortest: S–Ni 1.8 per nm² at 2.27–2.37 Å, S–Y 3.5 per nm² at 2.73–3.13 Å, Dy–Ni 1.8 per nm² at 2.92–3.03 Å, Dy–Sb 1.8 per nm² at 3.07–3.54 Å, Rb–Ni 1.8 per nm² at 3.32–3.48 Å, Rb–Sb 2.7 per nm² at 3.44–3.98 Å, Dy–Y 1.8 per nm² at 3.58–3.61 Å", "structure": {"cell_A": [[8.927, 0.0, 0.0], [0.0, 12.624, 0.0], [0.0, 0.0, 56.0]], "symbols": "Y Ni Sb Y Ni Sb Y Ni Sb Y Ni Sb Y Ni Sb Y Ni Sb Y Ni Sb Y Ni Sb Y Ni Sb Y Ni Sb Y Ni Sb Y Ni Sb Y Ni Sb Y Ni Sb Y Ni Sb Y Ni Sb Y Ni Sb Y Ni Sb Y Ni Sb Y Ni Sb Y Ni Sb Y Ni Sb Y Ni Sb Y Ni Sb Y Ni Sb Y Ni Sb Y Ni Sb Y Ni Sb Y Ni Sb Y Ni Sb Y Ni Sb Y Ni Sb Y Ni Sb Y Ni Sb Y Ni Sb Y Ni Sb Y Ni Sb Y Ni Sb Y Ni Sb Y Ni Sb S Rb Dy S S Rb Dy S S Rb Dy S S Rb Dy S S Rb Dy S S Rb Dy S S Rb Dy S S Rb Dy S S Rb Dy S S Rb Dy S S Rb Dy S S Rb Dy S S Rb Dy S S Rb Dy S S Rb Dy S S Rb Dy S S Rb Dy S S Rb Dy S S Rb Dy S S Rb Dy S S Rb Dy S", "substrate_atoms": 120, "positions_from_the_learned_potential_A": [[2.23, 3.2, 7.47], [8.92, 1.51, 7.66], [2.23, 0.06, 7.41], [0.0, 12.62, 9.72], [2.23, 4.71, 9.71], [8.92, 3.17, 9.69], [2.23, 3.16, 11.94], [0.0, 1.58, 11.94], [2.23, 0.0, 11.94], [0.0, 0.0, 14.17], [2.23, 4.73, 14.17], [0.0, 3.16, 14.17], [2.23, 3.16, 16.4], [0.0, 1.58, 16.4], [2.23, 0.0, 16.4], [0.0, 0.0, 18.64], [2.23, 4.73, 18.64], [0.0, 3.16, 18.64], [2.23, 3.16, 20.87], [0.0, 1.58, 20.87], [2.23, 0.0, 20.87], [8.91, 12.61, 23.09], [2.23, 4.74, 23.08], [8.93, 3.15, 23.07], [2.23, 3.18, 25.29], [8.89, 1.54, 25.33], [2.19, 0.06, 25.27], [8.91, 0.03, 27.68], [2.2, 4.6, 27.62], [8.89, 3.16, 27.45], [2.23, 9.51, 7.47], [8.92, 7.82, 7.66], [2.23, 6.38, 7.41], [0.0, 6.31, 9.72], [2.23, 11.02, 9.71], [8.92, 9.48, 9.69], [2.23, 9.47, 11.94], [0.0, 7.89, 11.94], [2.23, 6.31, 11.94], [0.0, 6.31, 14.17], [2.23, 11.05, 14.17], [0.0, 9.47, 14.17], [2.23, 9.47, 16.4], [0.0, 7.89, 16.4], [2.23, 6.31, 16.4], [0.0, 6.31, 18.64], [2.23, 11.05, 18.64], [0.0, 9.47, 18.64], [2.23, 9.47, 20.87], [0.0, 7.89, 20.87], [2.23, 6.31, 20.87], [0.01, 6.32, 23.1], [2.23, 11.04, 23.11], [0.04, 9.46, 23.12], [2.25, 9.56, 25.51], [0.04, 7.87, 25.38], [2.21, 6.34, 25.37], [8.88, 6.21, 27.71], [2.35, 9.85, 28.56], [8.92, 9.4, 27.69], [6.69, 3.2, 7.47], [4.46, 1.51, 7.66], [6.7, 0.06, 7.41], [4.46, 12.62, 9.72], [6.69, 4.71, 9.71], [4.46, 3.17, 9.69], [6.69, 3.16, 11.94], [4.46, 1.58, 11.94], [6.69, 0.0, 11.94], [4.46, 0.0, 14.17], [6.69, 4.73, 14.17], [4.46, 3.16, 14.17], [6.69, 3.16, 16.4], [4.46, 1.58, 16.4], [6.69, 0.0, 16.4], [4.46, 0.0, 18.64], [6.69, 4.73, 18.64], [4.46, 3.16, 18.64], [6.69, 3.16, 20.87], [4.46, 1.58, 20.87], [6.69, 0.0, 20.87], [4.47, 12.6, 23.09], [6.7, 4.75, 23.05], [4.45, 3.14, 23.06], [6.67, 3.15, 25.23], [4.45, 1.54, 25.29], [6.68, 0.02, 25.38], [4.21, 12.61, 27.6], [6.67, 4.66, 27.28], [4.46, 3.16, 27.4], [6.69, 9.51, 7.47], [4.46, 7.82, 7.66], [6.7, 6.38, 7.41], [4.46, 6.31, 9.72], [6.69, 11.02, 9.71], [4.46, 9.48, 9.69], [6.69, 9.47, 11.94], [4.46, 7.89, 11.94], [6.69, 6.31, 11.94], [4.46, 6.31, 14.17], [6.69, 11.05, 14.17], [4.46, 9.47, 14.17], [6.69, 9.47, 16.4], [4.46, 7.89, 16.4], [6.69, 6.31, 16.4], [4.46, 6.31, 18.64], [6.69, 11.05, 18.64], [4.46, 9.47, 18.64], [6.69, 9.47, 20.87], [4.46, 7.89, 20.87], [6.69, 6.31, 20.87], [4.46, 6.31, 23.1], [6.7, 11.04, 23.09], [4.44, 9.46, 23.11], [6.75, 9.46, 25.3], [4.47, 7.9, 25.27], [6.73, 6.34, 25.32], [4.44, 6.28, 27.49], [6.73, 11.03, 27.39], [4.62, 9.43, 27.51], [6.56, 5.4, 48.56], [3.85, 3.3, 48.59], [8.25, 3.3, 48.14], [1.21, 5.4, 48.15], [8.35, 3.3, 45.52], [5.7, 5.4, 45.41], [1.32, 5.4, 45.41], [3.13, 7.51, 45.19], [1.24, 5.41, 42.64], [7.55, 3.3, 42.42], [3.09, 3.29, 42.42], [4.94, 5.39, 42.19], [3.07, 3.31, 39.68], [0.46, 5.4, 39.45], [4.92, 5.4, 39.45], [6.77, 7.5, 39.22], [4.9, 5.41, 36.71], [2.29, 3.3, 36.48], [6.75, 3.29, 36.48], [8.6, 5.39, 36.26], [6.74, 3.29, 33.66], [4.12, 5.38, 33.37], [8.56, 5.4, 33.43], [1.48, 7.46, 33.34], [8.5, 5.58, 30.56], [6.23, 3.17, 30.36], [1.47, 3.18, 30.17], [2.85, 5.64, 29.62], [6.56, 9.61, 48.56], [3.85, 7.51, 48.59], [8.25, 7.51, 48.14], [1.21, 9.61, 48.15], [8.35, 7.51, 45.52], [5.7, 9.61, 45.41], [1.32, 9.61, 45.41], [3.13, 11.72, 45.19], [1.24, 9.62, 42.64], [7.55, 7.51, 42.42], [3.09, 7.5, 42.42], [4.94, 9.6, 42.19], [3.07, 7.52, 39.68], [0.46, 9.61, 39.45], [4.92, 9.61, 39.45], [6.77, 11.7, 39.22], [4.9, 9.62, 36.71], [2.29, 7.51, 36.48], [6.75, 7.5, 36.48], [8.6, 9.6, 36.26], [6.7, 7.47, 33.72], [4.1, 9.6, 33.63], [8.53, 9.6, 33.63], [1.49, 11.76, 33.45], [8.45, 9.69, 31.04], [6.02, 7.73, 30.47], [1.34, 7.77, 30.68], [3.24, 9.61, 30.61], [6.56, 1.19, 48.56], [3.85, 11.72, 48.59], [8.25, 11.72, 48.14], [1.21, 1.2, 48.15], [8.35, 11.72, 45.52], [5.7, 1.2, 45.41], [1.32, 1.19, 45.41], [3.13, 3.3, 45.19], [1.24, 1.2, 42.64], [7.55, 11.71, 42.42], [3.09, 11.71, 42.42], [4.94, 1.18, 42.19], [3.07, 11.72, 39.68], [0.46, 1.19, 39.45], [4.92, 1.19, 39.45], [6.77, 3.29, 39.22], [4.9, 1.2, 36.71], [2.29, 11.71, 36.48], [6.75, 11.71, 36.48], [8.6, 1.18, 36.26], [6.71, 11.75, 33.74], [4.11, 1.22, 33.4], [8.56, 1.18, 33.49], [1.46, 3.29, 32.97], [8.59, 0.95, 30.54], [5.96, 11.55, 30.59], [1.49, 11.55, 30.82], [3.19, 0.92, 30.01]], "relaxed_positions_A": [[2.23, 3.2, 7.47], [8.92, 1.51, 7.66], [2.23, 0.06, 7.41], [0.0, 12.62, 9.72], [2.23, 4.71, 9.71], [8.92, 3.17, 9.69], [2.23, 3.16, 11.94], [0.0, 1.58, 11.94], [2.23, 0.0, 11.94], [0.0, 0.0, 14.17], [2.23, 4.73, 14.17], [0.0, 3.16, 14.17], [2.23, 3.16, 16.4], [0.0, 1.58, 16.4], [2.23, 0.0, 16.4], [0.0, 0.0, 18.64], [2.23, 4.73, 18.64], [0.0, 3.16, 18.64], [2.23, 3.16, 20.87], [0.0, 1.58, 20.87], [2.23, 0.0, 20.87], [8.9, 12.6, 23.09], [2.23, 4.75, 23.08], [8.93, 3.15, 23.07], [2.23, 3.18, 25.29], [8.9, 1.51, 25.34], [2.19, 0.06, 25.26], [9.0, 0.01, 27.65], [2.2, 4.61, 27.59], [8.89, 3.14, 27.46], [2.23, 9.51, 7.47], [8.92, 7.82, 7.66], [2.23, 6.38, 7.41], [0.0, 6.31, 9.72], [2.23, 11.02, 9.71], [8.92, 9.48, 9.69], [2.23, 9.47, 11.94], [0.0, 7.89, 11.94], [2.23, 6.31, 11.94], [0.0, 6.31, 14.17], [2.23, 11.05, 14.17], [0.0, 9.47, 14.17], [2.23, 9.47, 16.4], [0.0, 7.89, 16.4], [2.23, 6.31, 16.4], [0.0, 6.31, 18.64], [2.23, 11.05, 18.64], [0.0, 9.47, 18.64], [2.23, 9.47, 20.87], [0.0, 7.89, 20.87], [2.23, 6.31, 20.87], [0.01, 6.31, 23.11], [2.23, 11.03, 23.11], [0.05, 9.45, 23.13], [2.26, 9.55, 25.51], [0.05, 7.85, 25.39], [2.21, 6.34, 25.36], [8.93, 6.19, 27.72], [2.35, 9.94, 28.55], [8.94, 9.36, 27.72], [6.69, 3.2, 7.47], [4.46, 1.51, 7.66], [6.7, 0.06, 7.41], [4.46, 12.62, 9.72], [6.69, 4.71, 9.71], [4.46, 3.17, 9.69], [6.69, 3.16, 11.94], [4.46, 1.58, 11.94], [6.69, 0.0, 11.94], [4.46, 0.0, 14.17], [6.69, 4.73, 14.17], [4.46, 3.16, 14.17], [6.69, 3.16, 16.4], [4.46, 1.58, 16.4], [6.69, 0.0, 16.4], [4.46, 0.0, 18.64], [6.69, 4.73, 18.64], [4.46, 3.16, 18.64], [6.69, 3.16, 20.87], [4.46, 1.58, 20.87], [6.69, 0.0, 20.87], [4.48, 12.59, 23.09], [6.7, 4.75, 23.07], [4.46, 3.14, 23.06], [6.69, 3.14, 25.24], [4.46, 1.51, 25.29], [6.67, 0.01, 25.42], [4.16, 12.6, 27.58], [6.69, 4.66, 27.29], [4.48, 3.15, 27.4], [6.69, 9.51, 7.47], [4.46, 7.82, 7.66], [6.7, 6.38, 7.41], [4.46, 6.31, 9.72], [6.69, 11.02, 9.71], [4.46, 9.48, 9.69], [6.69, 9.47, 11.94], [4.46, 7.89, 11.94], [6.69, 6.31, 11.94], [4.46, 6.31, 14.17], [6.69, 11.05, 14.17], [4.46, 9.47, 14.17], [6.69, 9.47, 16.4], [4.46, 7.89, 16.4], [6.69, 6.31, 16.4], [4.46, 6.31, 18.64], [6.69, 11.05, 18.64], [4.46, 9.47, 18.64], [6.69, 9.47, 20.87], [4.46, 7.89, 20.87], [6.69, 6.31, 20.87], [4.47, 6.3, 23.11], [6.7, 11.03, 23.1], [4.45, 9.45, 23.13], [6.77, 9.46, 25.32], [4.48, 7.86, 25.28], [6.73, 6.35, 25.35], [4.4, 6.25, 27.49], [6.75, 11.01, 27.42], [4.62, 9.43, 27.52], [6.55, 5.42, 48.54], [3.83, 3.31, 48.58], [8.23, 3.31, 48.12], [1.2, 5.42, 48.13], [8.34, 3.31, 45.5], [5.68, 5.42, 45.39], [1.3, 5.41, 45.39], [3.11, 7.52, 45.18], [1.23, 5.42, 42.63], [7.54, 3.31, 42.4], [3.08, 3.31, 42.4], [4.93, 5.4, 42.18], [3.06, 3.32, 39.66], [0.44, 5.42, 39.43], [4.91, 5.41, 39.43], [6.76, 7.51, 39.21], [4.89, 5.42, 36.69], [2.27, 3.31, 36.46], [6.74, 3.31, 36.46], [8.59, 5.4, 36.24], [6.72, 3.3, 33.67], [4.09, 5.41, 33.3], [8.55, 5.4, 33.41], [1.44, 7.48, 33.31], [8.46, 5.56, 30.58], [6.18, 3.16, 30.39], [1.43, 3.2, 30.16], [2.8, 5.67, 29.62], [6.55, 9.62, 48.54], [3.83, 7.52, 48.58], [8.23, 7.52, 48.12], [1.2, 9.62, 48.13], [8.34, 7.52, 45.5], [5.68, 9.63, 45.39], [1.3, 9.62, 45.39], [3.11, 11.73, 45.18], [1.23, 9.63, 42.63], [7.54, 7.52, 42.4], [3.08, 7.51, 42.4], [4.93, 9.61, 42.18], [3.06, 7.53, 39.66], [0.44, 9.62, 39.43], [4.91, 9.62, 39.43], [6.76, 11.72, 39.21], [4.89, 9.63, 36.69], [2.27, 7.52, 36.46], [6.74, 7.51, 36.46], [8.59, 9.61, 36.24], [6.69, 7.48, 33.72], [4.09, 9.6, 33.61], [8.52, 9.61, 33.61], [1.47, 11.75, 33.45], [8.38, 9.73, 31.02], [6.0, 7.71, 30.48], [1.29, 7.82, 30.64], [3.22, 9.63, 30.63], [6.55, 1.21, 48.54], [3.83, 11.73, 48.58], [8.23, 11.73, 48.12], [1.2, 1.21, 48.13], [8.34, 11.73, 45.5], [5.68, 1.21, 45.39], [1.3, 1.21, 45.39], [3.11, 3.31, 45.18], [1.23, 1.22, 42.63], [7.54, 11.73, 42.4], [3.08, 11.72, 42.4], [4.93, 1.2, 42.18], [3.06, 11.74, 39.66], [0.44, 1.21, 39.43], [4.91, 1.2, 39.43], [6.76, 3.3, 39.21], [4.89, 1.22, 36.69], [2.27, 11.73, 36.46], [6.74, 11.72, 36.46], [8.59, 1.2, 36.24], [6.7, 11.76, 33.74], [4.09, 1.22, 33.39], [8.56, 1.2, 33.46], [1.44, 3.31, 32.99], [8.56, 0.97, 30.6], [5.93, 11.6, 30.59], [1.45, 11.57, 30.81], [3.15, 0.94, 30.03]], "largest_force_eV_per_A": 0.043}, "notes_on_the_results": {"warnings": ["In the slab of RbDyS₂, the elements' potentials have shifted from the bulk's by amounts that differ by 0.26 eV, and their mean places its edges.", "The joined cell has rearranged, moving an atom of Ni in YNiSb by 1.5 Å, and another search could end elsewhere."]}, "run_times": ["structure search with the learned potential PET-MAD and D3 (204 atoms): 177 s on 16 vCPUs (AMD EPYC).", "r²SCAN+rVV10 potentials and edges of a bulk crystal in our DFT code, 2 runs (3 to 4 atoms): 4 to 7 s each on 16 vCPUs (AMD EPYC, Intel Xeon).", "HSE06 band edges of a bulk crystal in our DFT code (3 atoms): 7 s on 16 vCPUs (AMD EPYC).", "HSE06 band edges of a bulk crystal in our DFT code (4 atoms): 16 s on 16 vCPUs (AMD EPYC).", "r²SCAN+rVV10 relaxation of a slab in our DFT code, 3 runs (84 to 204 atoms): 175 to 1,276 s each on 16 vCPUs (AMD EPYC, Intel Xeon).", "r²SCAN+rVV10 single point of a slab in our DFT code, 3 runs (84 to 204 atoms): 90 to 737 s each on 16 vCPUs (Intel Xeon)."]}